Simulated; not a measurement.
{"formula": "RaHf(AsO4)2", "space_group": "C2/m", "property": "effective masses", "method": {"name": "r²SCAN without spin–orbit coupling or phonons, as the bare bands' conductivity masses, averaged over each edge's carriers at 300 K", "program": "The DFT code and BoltzTraP2 26.3.1"}, "notes": ["A carrier's mass is the harmonic mean over directions.", "The distance to the next band is the least at one k-point, among the states within 0.1 eV of the edge.", "Coordinates of k are in the reciprocal axes of the conventional cell.", "The remaining notes are on the crystal's structure and ground state.", "Nearly all the compounds of Ra from which the hull is built are copies of like elements' compounds, so a missing competing phase is likelier than usual.", "The gap in r²SCAN is typically 20 to 30% too narrow, by our tests."], "caution": "Some of these results are doubtful; see the notes after them.", "structure": {"cell": {"a": 8.72, "b": 5.567, "c": 8.158, "beta": 93.85}, "sites": [["Ra", "2a", 0, 0, 0], ["Hf", "2c", 0, 0, 0.5], ["As", "4i", 0.368, 0, 0.7114], ["O", "4i", 0.2295, 0, 0.5588], ["O", "4i", 0.3117, 0, 0.9018], ["O", "8j", 0.0216, 0.2528, 0.3141]], "relaxed_in": "r²SCAN", "starting_structure": "a guess, made by putting other elements into another crystal's structure, with its cell estimated from like compounds, by learned potentials and a fit to DFT's volumes"}, "values": {"electron_mass_mₑ": 0.48, "electron_masses_by_direction_mₑ": {"along b": 0.43, "along a": 0.48, "normal to the ab plane": 0.53}, "electron_density_of_states_mass_mₑ": 0.47, "effective_density_of_conduction_states_at_300_K_per_cm3": 8.1e+18, "conduction_bottom_at": "Γ", "distance_to_the_next_conduction_band_eV": 0.88, "hole_mass_mₑ": 3.4, "hole_masses_by_direction_mₑ": {"along b": 2.1, "at 12° from [10−1]": 2.7, "at 9° from [101]": 23}, "hole_density_of_states_mass_mₑ": 6.9, "effective_density_of_valence_states_at_300_K_per_cm3": 4.5e+20, "valence_top_at": "zone-boundary point k = (1, 0, 0)", "distance_to_the_next_valence_band_eV": 0.01}, "ground_state": {"method": "r²SCAN", "program": "dft", "energy_above_hull_meV_per_atom": 0, "magnetic_order": "none"}, "notes_on_the_results": {"on_the_method": {"known_error": "We have no test on bands as narrow as its holes', whose masses depend strongly on the functional, and whose real carriers often hop as small polarons, while in our tests the electrons' masses of 12 semiconductors were 8% off HSE06's."}}, "run_times": {"this_property": ["r²SCAN single point with band energies (12 atoms, 48 k-points, bands at 82 k-points): 43 s on 4 vCPUs (Intel Xeon).", "r²SCAN single point with band energies, 4 runs (12 atoms, 48 k-points): from 20 s (bands at 262 k-points) to 26 s (bands at 320 k-points) on 16 vCPUs (Intel Xeon), summing to 95 s.", "BoltzTraP2, band interpolation and Boltzmann transport (12 atoms, 5 bands, 601 irreducible k-points): 10 s on 4 vCPUs (Intel Xeon).", "Together these used 29 vCPU-minutes."]}}